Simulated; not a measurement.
{"property": "local vibrational modes of a defect", "host": "4H-SiC", "formula": "SiC", "defect": "F on a site of C paired with P on a site of Si", "symbol": "F_C–P_Si", "charge": "0", "space_group_of_the_host": "P6_3mc", "series": ["Local modes of P on a site of Si paired with another defect, in 4H-SiC", "Local modes of F_C–P_Si in 4H-SiC, by charge", "Local modes of F_C–P_Si(0) across hosts"], "method": "Every value is calculated by DFT, and not measured, in the plane-wave PAW program VASP 6.6.1, and is in the meta-GGA r²SCAN unless it's under another method's name. The cell has 96 sites, on the lattice of r²SCAN in our DFT code, with one mean-value k-point, a cutoff of 500 eV and the PAW files C_GW_new, F_GW_new, P_GW and Si. Each run began with a rough one in PBEsol. The form and spin that it starts from were the lowest at this charge in HSE06, in a search of many sites, shapes and spins in our DFT code, on an earlier build, in which this charge is stable for some Fermi levels. That leaves out states whose carrier spreads into the host's bands. Such a search misses a lower form in about 4% of cases. r²SCAN relaxed that start, and moved each light atom (F#1 and P#2) by ±0.02 Å along three axes. The other force constants began as the perfect supercell's in r²SCAN, with guessed springs for new bonds. Those that a local mode needs were then calculated, by further moves along it, until at least 95% of it lay along calculated moves. That analysis is by our own code. To compare methods, the screened hybrid HSE06 and the GGAs PBEsol and RPBE were each set to relax the defect in that cell, and to move it there along the highest of those modes, up to three (only the highest of a degenerate set), allowing for a small change in their shape. All keep that one lattice. Each method's own would change its values. There is no dispersion term, spin–orbit coupling, temperature or zero-point expansion of the lattice.", "lab_check": "For modes of heavier atoms, r²SCAN passed a check against 45 measured lines in semiconductors, with none in an oxide. It found no mode for one. Its harmonic values of the rest were 2.0% off on average and 9% at worst, and its changes between defects in one host were 8% off, with the right sign in 269 of the 270 that were over 3%. HSE06 was about 2% off, and PBEsol and RPBE 3 to 4% too low. Over both H and heavier atoms, 45 isotope shifts were 4.6% off. Most of the measured lines were read in abstracts, reviews and tables, and no mode in a gap of the host's bands was among them.", "known_error": "In 95 defects in oxides, nitrides and other crystals with wide gaps, a cell of about twice this size changed local modes by 0.5% on average and 2.6% at most, but for one that relaxed otherwise. A 2×2×2 k-mesh changed those of about 120 defects by 0.2% on average and 3% at most. Harder PAW files at 950 eV changed 115 defects' modes by 0.5% on average and 7% at most. Moving every atom changed three defects' by at most 0.2%. A mode near a band's edge can count as local in one cell and not in another, and one can be missed if it's weakly localised, above all in a gap, or if it lies mostly on a displaced neighbour. Under 1,000 cm⁻¹ HSE06's values, which come from its forces, are now and then rough. ", "definitions": "A local mode here lies outside the perfect crystal's phonon bands (over 1% above their top, or in a gap and 2.5% clear of them), and has at least 30% of its kinetic energy on the light atoms and their neighbours. The defect's other atoms may have modes of their own, which are given apart, and only where they were calculated and lie over 2% above the bands. The point group is that of the atoms within about 3 Å of the defect, to 0.05 Å. Modes that it makes degenerate are given as one, at their mean, since the cell's shape and its k-points can split them, and can lower the point group too. Wavenumbers are harmonic unless they're called anharmonic, and are for each element's commonest isotope. Whether a mode shows in infrared absorption or Raman scattering isn't calculated. A light atom's force constants and own wavenumbers are with every other atom held, along its three principal axes, and aren't lines of a spectrum. Its quartiles are those of the wavenumbers among which its kinetic energy along that axis is shared once all atoms move. Inside the host's bands these are rough, since they rest mostly on the perfect crystal's force constants, and are no sharp lines. A small v is a vacancy.", "notes": ["PBEsol has no values, as by our test it relaxed to another structure, or put the unpaired electrons elsewhere.", "RPBE has no values, as by our test it relaxed to another structure, or put the unpaired electrons elsewhere."], "structure_in_r²SCAN": {"shape": "One F lies 0.88 Å from a 4-fold site of C, with 2 Si at 1.61 to 1.95 Å. One P lies on a 4-fold site of Si, with 3 C at 1.83 to 1.88 Å. Those two atoms are 2.53 Å apart.", "point_group": "C1", "atoms_Å": {"F#1": "0.000 0.000 0.000", "P#2": "-0.485 -0.754 -2.363", "Si#3": "-0.383 1.510 0.405", "C#4": "-1.987 -1.588 -2.989", "C#5": "1.076 -1.569 -2.951", "C#6": "-0.436 1.052 -2.901", "Si#7": "0.927 -1.684 0.324"}, "largest_force_left_eV/Å": 0.008}, "electrons_in_r²SCAN": {"net_spin_μB": 0, "least_gap_within_one_spin_at_the_k_point_eV": 1.54, "energies_of_other_net_spins_above_it_unrelaxed_eV": {"2 μB": 1.5}}, "top_of_the_host's_phonon_bands_in_r²SCAN": "956 cm⁻¹, from the force constants of a perfect cell of 160 sites. Those lack the long-range field of the longest longitudinal optical waves, which may lie higher, or in a gap. Without that field a gap among the optical bands can also close, and a mode in it then isn't listed.", "local_modes": [{"r²SCAN_wavenumber_cm⁻¹": 710, "degeneracy": 1, "lies": "in the gap between the host's phonon bands, from 627 to 740 cm⁻¹", "motion": "It's mostly a motion of other atoms, with under a tenth of its kinetic energy on F#1 and P#2.", "shares_of_its_kinetic_energy": {"C#6": 0.66, "P#2": 0.06}, "moves_for_a_longest_of_1": {"P#2": "0.01 -0.18 0.04", "C#4": "-0.05 -0.07 -0.03", "C#6": "0.09 0.96 -0.26"}, "changes_of_bonds_with_those_moves": {"P#2–C#6": 1.18}, "isotopes_in_r²SCAN": [{"change": "¹³C in place of ¹²C at C#6", "wavenumber_cm⁻¹": 691, "shift_cm⁻¹": -19.1}], "by_method_cm⁻¹": {"r²SCAN": 710, "HSE06": 724}, "methods'_range_as_%_of_their_mean": 2.0}], "light_atoms_in_r²SCAN": [{"atom": "F#1", "neighbours_Å": {"Si#3": 1.61, "Si#7": 1.949}, "angle_between_them_°": 152, "principal_axes": [{"axis": "0.08 -0.95 -0.32", "force_constant_eV/Å²": 30.3, "own_wavenumber_cm⁻¹": 659, "quartiles_cm⁻¹": [380, 760, 800]}, {"axis": "-0.18 -0.33 0.93", "force_constant_eV/Å²": 4.32, "own_wavenumber_cm⁻¹": 249, "quartiles_cm⁻¹": [150, 150, 280]}, {"axis": "0.98 0.02 0.20", "force_constant_eV/Å²": 2.92, "own_wavenumber_cm⁻¹": 205, "quartiles_cm⁻¹": [90, 90, 200]}]}, {"atom": "P#2", "neighbours_Å": {"C#4": 1.828, "C#5": 1.857, "C#6": 1.885}, "principal_axes": [{"axis": "-0.75 -0.55 -0.37", "force_constant_eV/Å²": 25.4, "own_wavenumber_cm⁻¹": 472, "quartiles_cm⁻¹": [300, 390, 520]}, {"axis": "-0.63 0.76 0.13", "force_constant_eV/Å²": 20.4, "own_wavenumber_cm⁻¹": 423, "quartiles_cm⁻¹": [260, 340, 470]}, {"axis": "-0.21 -0.33 0.92", "force_constant_eV/Å²": 14.9, "own_wavenumber_cm⁻¹": 362, "quartiles_cm⁻¹": [260, 320, 390]}]}], "bonds_by_method_Å": {"F#1–Si#3": {"r²SCAN": 1.61, "HSE06": 1.598}, "mean from P#2 to C#4, C#5 and C#6": {"r²SCAN": 1.857, "HSE06": 1.854}}, "host_crystal": {"primitive_cell_Å": ["3.0779 0.0000 0.0000", "-1.5390 2.6655 0.0000", "0.0000 0.0000 10.0772"], "supercell_matrices": {"96 sites": [[4, 2, 0], [-2, 2, 0], [1, 2, 1]]}}, "run_times": ["r²SCAN relaxation, force constants and local modes, in VASP, in the small cell (96 atoms): 3,748 s on 16 vCPUs (AMD EPYC).", "HSE06 relaxation and displacements, in VASP, in the small cell (96 atoms): 1,388 s on 32 vCPUs (AMD EPYC).", "PBEsol relaxation and displacements, in VASP, in the small cell (96 atoms): 474 s on 16 vCPUs (AMD EPYC).", "RPBE relaxation and displacements, in VASP, in the small cell (96 atoms): 248 s on 16 vCPUs (AMD EPYC).", "r²SCAN single point at another spin, in VASP, in the small cell (96 atoms): 137 s on 16 vCPUs (AMD EPYC)."]}